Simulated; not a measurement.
{"formula": "Ba12Zn6Al", "space_group": "Im-3", "property": "a calculation that gave no result", "of": {"calculation": "magnetocrystalline anisotropy", "settings": {"functional": "r2SCAN", "self-consistent": false}}, "method": {"name": "magnetocrystalline anisotropy, for the crystal as relaxed in r²SCAN", "program": "dft"}, "notes": ["The remaining notes are on the crystal's structure and ground state.", "r²SCAN can give a metal moments that are too large, or that the real one lacks, and can choose the wrong order."], "caution": "The crystal's structure or ground state is in some doubt; see the notes after the results.", "structure": {"cell": {"a": 11.725}, "sites": [["Ba", "24g", 0, 0.186, 0.2944], ["Zn", "12e", 0.1077, 0, 0.5], ["Al", "2a", 0, 0, 0]], "relaxed_in": "r²SCAN", "starting_structure": "a guess, made by putting other elements into a known structure and scaling its cell"}, "ground_state": {"method": "r²SCAN", "program": "dft", "energy_above_hull_meV_per_atom": 57, "magnetic_order": "ferromagnetic", "kind_of_order_is_decided_in_this_method": false}, "notes_on_the_results": {"notes": ["No orbital moments are given, since the spins' response to spin–orbit coupling could not be solved. By its cubic symmetry the crystal has no anisotropy of second order.", "The remaining notes are on the crystal's structure and ground state.", "The magnetic order is undecided, since the lowest states are too close to rank with confidence."]}, "run_times": {"this_calculation": ["r²SCAN single point with force-theorem magnetic anisotropy, stopped by an error (19 atoms, 4×4×4 k-mesh, spin-polarised): 2.9 min on 16 vCPUs (Intel Xeon)."]}}